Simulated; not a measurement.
{"property": "segregation of a dopant, solute or vacancy to a planar fault", "host": "GaAs", "host_structure": "zinc-blende", "fault": "coherent twin boundary on (1 1 1)", "guest": "Se on a site of As, at a charge of +1", "series": ["Guests on sites of As at the coherent twin boundary on (1 1 1) in zinc-blende GaAs"], "definition": "A segregation energy is that of the cell with the guest at a site, less that with it at the reference, 7.8 Å from the fault's middle. A negative one means that the fault binds the guest. The twin is a rotated one, which keeps the crystal's polarity. The cell has a uniform background of opposite charge, and no free carriers. The record is for this charge alone, which needn't be the stable one. The fault is polar: in r²SCAN an electron's potential energy steps by +0.001 eV across it, as the height rises towards the cation face. So a positive guest lies 0.001 eV higher anywhere below the fault, until free carriers screen the step. Its energies are shifted to count from the crystal on the other side, with the repeated cell's own field taken out. Every method takes r²SCAN's step, so they agree more than they otherwise would. ", "method": "r²SCAN in VASP 6.6.1, with plane waves and PAW, in a fixed periodic cell of 240 sites, in which the faults lie 16 Å apart and the guest 13.9 Å from its images. The learned potential PET-MAD, which knows no charge, relaxed 20 starts, with the guest or its neighbours pushed off each site. r²SCAN relaxed every atom, from each ideal site, shaken and without symmetry. It took the PAW files As, Ga and Se, and our own optimiser moved the atoms. Any Bader charges are critic2's, on VASP's grid, and any moments are within the PAW spheres. The plane waves had a cutoff of 350 eV, with Gaussian smearing of 0.01 eV, and energies are taken to zero width. The k-mesh was 2×2×1, shifted off Γ. Each final structure was run with and without spin, unless it had closed shells and a gap of over 0.4 eV, and the lower state kept. HSE06 and PBEsol repeated the main sites as single points on r²SCAN's structures, at 350 and 350 eV. The structures were scaled by 1.002 for PBEsol, which brings the pure host to that functional's own volume. HSE06 began from r²SCAN's spin, at the one k-point (¼, ¼, ¼) and with a coarser grid for the orbitals, and its energies add r²SCAN's change from those to its own mesh and grid. There is no spin–orbit coupling, and no vibration or temperature. Neighbours are listed out to 3.00 Å, or to 1.22 times the nearest one's distance if that is more. The clean fault's and the perfect crystal's values are from smaller cells, with their own meshes and cutoffs. VASP's warning BRMIX is harmless where it comes from starting a charged cell with neutral atoms' densities.", "known_errors": "No segregation energy has been checked against a measurement. Wider or longer cells moved ten guests' energies by 0.003 eV (3%) on average, and at most by 0.019. A search with about three times the starts, and harder shakes, changed one of 32 cases drawn at random by over 0.01 eV: an interstitial H, by 0.08. None of those guests had a lone pair. Any checks and tests that are quoted were made in another program, our DFT code, on like cells. On 33 cases in semiconductors, the two programs' segregation energies differed on average by 0.005 eV (2%) in r²SCAN and 0.004 (2%) in HSE06, and at most by 0.04 of 1.5 eV.", "segregation_energy_on_the_site_nearest_the_fault's_middle_eV": {"r2SCAN": -0.025, "HSE06": -0.022, "PBEsol": -0.026}, "agreement": "The methods agree on the sign. They span 0.004, or 16% of their mean size.", "sites": [{"height_ang": 1.23, "segregation_energy_eV": {"r2SCAN": -0.025, "HSE06": -0.022, "PBEsol": -0.026}, "r2SCAN": {"without_the_guest": {"stacking": "hexagonal", "neighbours_ang": "3 Ga at 2.456, 1 Ga at 2.469"}, "neighbours_ang": "3 Ga at 2.566, 1 Ga at 2.581", "move_off_the_site_ang": 0.0, "bader_charge_e": -0.7, "gap_on_a_mesh_that_misses_the_band_edges_eV": 1.56}}, {"height_ang": -2.06, "segregation_energy_eV": {"r2SCAN": -0.006, "HSE06": -0.004, "PBEsol": -0.007}, "r2SCAN": {"without_the_guest": {"stacking": "cubic", "neighbours_ang": "4 Ga at 2.457"}, "neighbours_ang": "4 Ga at 2.567", "move_off_the_site_ang": 0.0, "bader_charge_e": -0.7, "gap_on_a_mesh_that_misses_the_band_edges_eV": 1.53}}, {"height_ang": 4.51, "segregation_energy_eV": {"r2SCAN": 0.002}, "r2SCAN": {"without_the_guest": {"stacking": "cubic", "neighbours_ang": "4 Ga at 2.455"}, "neighbours_ang": "4 Ga at 2.565", "move_off_the_site_ang": 0.0, "bader_charge_e": -0.7, "gap_on_a_mesh_that_misses_the_band_edges_eV": 1.59}}, {"height_ang": -5.33, "segregation_energy_eV": {"r2SCAN": 0.0}, "r2SCAN": {"without_the_guest": {"stacking": "cubic", "neighbours_ang": "4 Ga at 2.456"}, "neighbours_ang": "4 Ga at 2.566", "move_off_the_site_ang": 0.0, "bader_charge_e": -0.7, "gap_on_a_mesh_that_misses_the_band_edges_eV": 1.6}}, {"height_ang": 7.78, "role": "the reference", "stands_at_eV": 0.0, "r2SCAN": {"without_the_guest": {"stacking": "cubic", "neighbours_ang": "4 Ga at 2.456"}, "neighbours_ang": "4 Ga at 2.566", "move_off_the_site_ang": 0.0, "bader_charge_e": -0.7, "gap_on_a_mesh_that_misses_the_band_edges_eV": 1.59}}], "clean_fault_r2SCAN": {"energy_mJ_per_m2": 24.1, "expansion_along_the_normal_ang": 0.014, "volume_for_each_site_ang3": 22.83}, "perfect_crystal_r2SCAN": {"space_group": "F-43m (216)", "unstrained_cell_to_which_the_indices_refer": {"a_ang": 5.672, "b_ang": 5.672, "c_ang": 5.672, "alpha": 90.0, "beta": 90.0, "gamma": 90.0}, "bulk_modulus_at_fixed_shape_and_sites_GPa": 74, "unstrained_gap_on_its_own_denser_mesh_eV": 0.98}, "structures_r2SCAN": {"about": "The atoms are those nearest the guest, in Å from it, with z along the fault's normal.", "cell_ang": [[12.032, -6.947, 0.0], [0.0, 13.893, 0.0], [0.0, 0.0, 32.775]], "at_a_height_of_1.23_ang": ["Se 0.000 0.000 0.000", "Ga 2.093 1.208 0.859", "Ga -2.093 1.209 0.858", "Ga 0.000 -2.419 0.859", "Ga 0.001 0.001 -2.581", "As -4.017 -0.014 -0.010", "As 1.996 3.487 -0.010", "As 4.018 -0.014 -0.010", "As -2.021 -3.472 -0.010", "As -1.997 3.487 -0.010", "As 1.999 1.154 3.291", "As 0.001 -2.307 3.291", "As 2.022 -3.473 -0.010", "As -1.997 1.154 3.291", "As 0.001 -2.333 -3.291", "As -2.021 1.167 -3.292", "As 2.022 1.167 -3.292"], "at_the_reference": ["Se 0.000 0.000 0.000", "Ga 2.093 1.208 0.858", "Ga -2.093 1.209 0.859", "Ga 0.000 -2.419 0.859", "Ga -0.004 -0.002 -2.568", "As -4.018 -0.012 -0.009", "As -1.999 3.486 -0.010", "As 1.999 3.486 -0.010", "As 4.019 -0.012 -0.010", "As -2.020 -3.474 -0.010", "As 2.020 -3.475 -0.010", "As -1.996 1.154 3.292", "As 2.018 -1.167 -3.275", "As 0.003 -2.308 3.292", "As -0.003 2.332 -3.275", "As 2.000 1.154 3.291", "As -2.024 -1.167 -3.275"]}, "run_times": ["r²SCAN relaxation of the perfect crystal, in VASP (2 atoms): 119 s on 16 vCPUs (AMD EPYC).", "r²SCAN relaxation of a fault, with single points of it and of the perfect crystal, in VASP, 2 runs (20 to 44 atoms): 1,407 to 1,869 s each on 32 vCPUs (AMD EPYC).", "a search of a guest's sites and forms on the learned potential PET-MAD (240 atoms): 59 s on 16 vCPUs (Intel Xeon).", "r²SCAN runs of the wide cell without a guest, in VASP, 2 runs (240 atoms): 802 to 3,618 s each on 32 vCPUs (AMD EPYC).", "r²SCAN relaxation and single point of a guest at one site, in VASP, 5 runs (240 atoms): 1,901 to 2,832 s each on 32 vCPUs (AMD EPYC, Intel Xeon).", "HSE06 single points on r²SCAN's structures, in VASP, 3 runs (240 atoms): 5,810 to 6,217 s each on 32 vCPUs (AMD EPYC).", "PBEsol search for the perfect crystal's volume, in VASP (2 atoms): 22 s on 16 vCPUs (Intel Xeon).", "PBEsol single points on r²SCAN's structures, in VASP, 3 runs (240 atoms): 322 to 445 s each on 32 vCPUs (AMD EPYC)."]}